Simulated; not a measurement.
{"material": "P6₃/mmc C(0001) on P4/nmm BiOI(001)", "family": "metals on semiconductors and insulators", "design": {"substrate": "BiOI", "film": "C P6_3/mmc", "fit": 1}, "method": "One abrupt interface between two stoichiometric slabs in vacuum, at 0 K, with the film strained to the substrate. Indices are on the axes of each space group's standard setting. Each crystal was relaxed beforehand in r²SCAN+rVV10 in VASP. The learned potential PET-MAD ranked its faces and endings, and with D3 chose the arrangement, and but for magnetic metals and some other magnets set the film's thinning and inner displacements and each slab's far face, which DFT holds as they are. r²SCAN+rVV10 in our DFT code (PAW, 480 eV, dipole correction) relaxed up to 6 Å on each side of the interface, and the same atoms of each slab alone, for up to three pairs of endings. The values are those of the pair with the highest work of separation less the cost of its two cuts, which is the potential's less what the bare slabs gain in DFT. Band edges are those of the unstrained bulk crystals in HSE06, plus any spin–orbit shift, lined up by the atoms' potentials in each slab's middle, and followed to the interface along any field there. The spin–orbit shifts of BiOI are HSE06's own, on that build. They're how far the whole zone's edges move, against the mean potential, when the coupling is turned on.", "check_against_measurements": {"summary": "The barriers were compared with published measurements on 249 pairs, whatever face was measured and with a pair's two barriers related by its measured gap, and were 0.45 eV off for electrons and 0.53 for holes (root mean square), with the largest misses on wide gaps. Their differences between two substrates under one metal beat predicting none, though for electrons only narrowly without the gaps of over 5 eV, but those between two metals on one substrate didn't: they were 0.44 eV off against 0.38, though 70% of those measured at 0.2 eV or more had the right sign. The works were compared with those of 62 pairs, mostly from liquid drops on ceramics or glass and then raised by 28% (the median by which the solid metals' calculated surface energies exceed their liquids' measured surface tensions), and were 0.76 J/m² too high on average, most of all on nitrides, SiC and diamond, and their differences were worse than predicting none (1.04 against 0.54 J/m²). The dipole is unchecked. Where two metals' barriers were calculated to differ by 0.65 eV or more, the measured difference was typically a third of that, so a ranking of metals is the calculation's, and may not hold in real contacts. The 25 electron barriers that were calculated at 0.6 eV or less, with 1.5 eV or more for holes, were 0.5 eV too low on average. About a fifth of the library was added after this comparison: most of its magnets, ordered alloys and semimetals, every crystal of over 24 atoms, and those with Pr, Nd or a noble gas. Eleven electron barriers with those metals, seven of them Cr's, were then 0.77 eV off, or 0.43 without Cr on BN, which was 2.2 eV too low. Three more were stopped unfinished.", "properties": {"electron barrier": {"bar": "missed, with an error in a change of substrate of 0.63 eV, against a bar of 0.40 and 1.31 for predicting no change", "least_change_taken_as_resolved": "0.65 eV"}, "hole barrier": {"bar": "missed, with an error in a change of substrate of 0.80 eV, against a bar of 0.40 and 1.71 for predicting no change", "least_change_taken_as_resolved": "0.8 eV"}}, "failed": {"a barrier's change between two metals on one substrate": "an error of 0.44 eV, against a bar of 0.40 and 0.38 for predicting no change", "work of separation": "an error in a change of 1.04 J/m², against a bar of 0.45 and 0.54 for predicting no change"}}, "known_limit": "Against measurements of liquid metals on crystals with a gap, this method's works of separation did worse than predicting no change. They are those of ideal, clean faces, and can be many times the measured ones, above all on diamond, SiC and nitrides.", "warnings": ["Nothing tests how far the two crystals would react in time, or whether this interface could be grown. Other faces, endings or oxygen contents can give very different values."], "caution": "Some of these results are doubtful; see the notes after them.", "substrate": {"formula": "BiOI", "space_group": "P4/nmm", "lattice_lengths_A": [3.995, 3.995, 9.234], "face": "(001)", "cells_in_the_ending": 1, "outer_planes_before_relaxing": "I, Bi at 1.8 Å", "on_the_relaxed_bare_face": "each element's outermost atom lies at a depth of 0.0 Å for I, 1.9 Å for Bi and 3.1 Å for O", "hse06_gap_eV": 1.89, "r2scan_rvv10_gap_without_spin_orbit_coupling_eV": 1.91, "spin_orbit_coupling_included": true, "bare_ionisation_energy_eV": 6.88, "bare_electron_affinity_eV": 4.99}, "film": {"formula": "C", "space_group": "P6_3/mmc", "lattice_lengths_A": [2.456, 2.456, 6.64], "face": "(0001)", "cells_in_the_ending": 1, "outer_planes_before_relaxing": "C₂, C₂ at 3.3 Å", "note": "The lattice lengths are the unstrained crystal's, and the bare levels the strained film's.", "bare_work_function_eV": 4.37}, "fit": "15 cells of C(0001) on 5 of BiOI(001), with [25-70] along [120], in 79.8 Å² and 180 atoms; the film is strained by +2.9% and −1.0% in the plane and +0.3% along its normal", "values": {"electron_barrier_eV": null, "hole_barrier_eV": null, "work_of_separation_J_per_m2": 0.27, "shortest_distance_across_A": 3.61, "interface_dipole_eV": null}, "standard_errors": {"electron_barrier_eV": null, "hole_barrier_eV": null, "interface_dipole_eV": null}, "definitions": {"electron_barrier_eV": "The substrate's conduction edge less the Fermi level.", "hole_barrier_eV": "The Fermi level less the substrate's valence edge.", "work_of_separation_J_per_m2": "The energy to part the interface into two relaxed slabs, with the film still strained.", "shortest_distance_across_A": "The shortest distance between an atom of the substrate and one of the film.", "interface_dipole_eV": "How far joining raises the film's levels against the substrate's, from where a common vacuum level puts them.", "standard_errors": "Rough allowances for tied endings, a field in a slab, charge in r²SCAN's bands or a semimetal's gap on the k-mesh. They aren't statistical, and leave out the method's own error."}, "search": ["the learned potential PET-MAD, with D3's dispersion, relaxed 32 placings, and has a work of separation of 0.22 J/m² for this one", "BiOI ends, before relaxing and in one cell of its face, in I, Bi at 1.8 Å", "C ends, before relaxing and in one cell of its face, in C₂, C₂ at 3.3 Å"], "other_endings": [], "bonding": "shortest distance across 3.61 Å (C–I, the film's atom first); contacts within 1.17 times their covalent radii and 0.7 Å of both atoms' shortest: none", "structure": {"cell_A": [[3.995, 7.99, 0.0], [-7.99, 3.995, 0.0], [0.0, 0.0, 43.2]], "symbols": "I Bi O O Bi I I Bi O O Bi I I Bi O O Bi I I Bi O O Bi I I Bi O O Bi I I Bi O O Bi I I Bi O O Bi I I Bi O O Bi I I Bi O O Bi I I Bi O O Bi I C C C C C C C C C C C C C C C C C C C C C C C C C C C C C C C C C C C C C C C C C C C C C C C C C C C C C C C C C C C C C C C C C C C C C C C C C C C C C C C C C C C C C C C C C C C C C C C C C C C C C C C C C C C C C C C C C C C C C C C C", "substrate_atoms": 60, "positions_from_the_learned_potential_A": [[-2.0, 4.0, 6.88], [-4.0, 5.99, 8.74], [-4.0, 3.99, 9.95], [-2.0, 5.99, 9.95], [-2.0, 3.99, 11.17], [-3.99, 5.99, 13.02], [-2.0, 3.99, 16.12], [-3.99, 5.99, 17.96], [-3.99, 3.99, 19.19], [-2.0, 5.99, 19.19], [-2.0, 4.0, 20.39], [-3.98, 5.99, 22.27], [-2.0, 7.99, 6.88], [-4.0, 9.98, 8.74], [-4.0, 7.99, 9.95], [-2.0, 9.99, 9.95], [-2.0, 7.99, 11.17], [-3.99, 9.99, 13.02], [-2.0, 7.99, 16.12], [-3.99, 9.99, 17.96], [-3.99, 7.99, 19.19], [-2.0, 9.99, 19.19], [-2.0, 7.99, 20.39], [-3.99, 9.98, 22.26], [-5.99, 4.0, 6.88], [-0.0, 1.99, 8.74], [3.99, 7.99, 9.95], [-5.99, 5.99, 9.95], [-5.99, 3.99, 11.17], [0.0, 2.0, 13.02], [-5.99, 3.99, 16.12], [0.0, 2.0, 17.96], [-7.99, 3.99, 19.19], [-5.99, 5.99, 19.19], [-5.99, 4.0, 20.39], [0.0, 2.0, 22.26], [2.0, 4.0, 6.88], [-0.0, 5.99, 8.74], [-0.0, 3.99, 9.95], [2.0, 5.99, 9.95], [-5.99, 7.99, 11.17], [0.0, 5.99, 13.02], [-5.99, 7.99, 16.12], [0.0, 5.99, 17.96], [0.0, 3.99, 19.19], [2.0, 5.99, 19.19], [-5.99, 7.99, 20.39], [0.01, 5.99, 22.26], [2.0, 7.99, 6.88], [-0.0, 9.98, 8.74], [-0.0, 7.99, 9.95], [-2.0, 2.0, 9.95], [2.0, 7.99, 11.17], [-3.99, 2.0, 13.02], [2.0, 7.99, 16.12], [-3.99, 2.0, 17.96], [0.0, 7.99, 19.19], [-2.0, 1.99, 19.19], [2.0, 7.99, 20.39], [-0.0, 9.97, 22.27], [-3.79, 4.48, 36.32], [-2.73, 3.5, 36.32], [-3.72, 4.51, 32.8], [-3.98, 3.09, 32.8], [-3.8, 4.5, 29.31], [-2.75, 3.52, 29.31], [-3.78, 4.53, 25.81], [-4.05, 3.11, 25.81], [-1.39, 3.95, 36.32], [-0.33, 2.97, 36.32], [-1.32, 3.97, 32.8], [-1.58, 2.56, 32.8], [-1.41, 3.96, 29.31], [-0.35, 2.99, 29.31], [-1.39, 4.0, 25.81], [-1.64, 2.58, 25.81], [1.01, 3.41, 36.32], [-5.92, 6.43, 36.32], [1.08, 3.44, 32.8], [0.81, 2.02, 32.8], [0.99, 3.43, 29.31], [-5.94, 6.45, 29.31], [1.01, 3.47, 25.82], [0.75, 2.05, 25.83], [-1.39, 10.6, 36.32], [-0.33, 9.63, 36.32], [-1.32, 10.63, 32.8], [-1.58, 9.21, 32.8], [-1.4, 10.63, 29.31], [-0.35, 9.65, 29.31], [-1.39, 10.65, 25.81], [-1.64, 9.23, 25.81], [-2.99, 2.08, 36.32], [-1.93, 1.1, 36.32], [-2.92, 2.11, 32.8], [0.81, 8.68, 32.8], [-3.01, 2.1, 29.31], [-1.95, 1.12, 29.31], [-2.98, 2.13, 25.82], [0.75, 8.7, 25.81], [-0.59, 1.55, 36.32], [-7.52, 4.57, 36.32], [-0.52, 1.58, 32.8], [3.21, 8.15, 32.8], [-0.61, 1.57, 29.31], [-7.54, 4.58, 29.31], [-0.59, 1.6, 25.83], [3.15, 8.17, 25.82], [-6.18, 5.01, 36.32], [-5.12, 4.03, 36.32], [-6.12, 5.04, 32.8], [-6.38, 3.62, 32.8], [-6.21, 5.03, 29.31], [-5.14, 4.06, 29.31], [-6.18, 5.06, 25.82], [-6.44, 3.64, 25.81], [-2.99, 8.74, 36.32], [-1.93, 7.76, 36.32], [-2.92, 8.77, 32.8], [-3.18, 7.35, 32.8], [-3.0, 8.76, 29.31], [-1.95, 7.78, 29.31], [-2.98, 8.78, 25.81], [-3.25, 7.37, 25.81], [-0.59, 8.21, 36.32], [0.47, 7.23, 36.32], [-0.52, 8.24, 32.8], [-0.78, 6.82, 32.8], [-0.61, 8.23, 29.31], [0.45, 7.25, 29.31], [-0.58, 8.26, 25.81], [-0.84, 6.84, 25.82], [1.8, 7.67, 36.32], [2.86, 6.7, 36.32], [1.87, 7.7, 32.8], [1.61, 6.28, 32.8], [1.79, 7.69, 29.31], [2.84, 6.71, 29.31], [1.81, 7.72, 25.82], [1.55, 6.31, 25.82], [-3.79, 11.14, 36.32], [-2.73, 10.16, 36.32], [-3.72, 11.16, 32.8], [-3.98, 9.75, 32.8], [-3.81, 11.15, 29.31], [-2.74, 10.18, 29.31], [-3.78, 11.18, 25.82], [-4.04, 9.76, 25.83], [-2.19, 6.34, 36.32], [-1.13, 5.36, 36.32], [-2.12, 6.37, 32.8], [-2.38, 4.95, 32.8], [-2.2, 6.36, 29.31], [-1.15, 5.38, 29.32], [-2.18, 6.39, 25.81], [-2.45, 4.98, 25.81], [0.21, 5.81, 36.32], [1.27, 4.83, 36.32], [0.28, 5.84, 32.8], [0.02, 4.42, 32.8], [0.19, 5.83, 29.31], [1.25, 4.85, 29.31], [0.22, 5.86, 25.82], [-0.05, 4.44, 25.82], [2.6, 5.28, 36.32], [-4.33, 8.29, 36.32], [-5.32, 9.3, 32.8], [-5.58, 7.88, 32.8], [2.59, 5.29, 29.31], [-4.34, 8.31, 29.31], [2.61, 5.33, 25.82], [-5.64, 7.9, 25.82], [-4.59, 6.88, 36.32], [-3.53, 5.9, 36.32], [-4.52, 6.9, 32.8], [-4.78, 5.48, 32.8], [-4.6, 6.9, 29.31], [-3.54, 5.92, 29.31], [-4.58, 6.92, 25.82], [-4.84, 5.5, 25.82]], "relaxed_positions_A": [[-2.0, 4.0, 6.88], [-4.0, 5.99, 8.74], [-4.0, 3.99, 9.95], [-2.0, 5.99, 9.95], [-2.0, 3.99, 11.17], [-3.99, 5.99, 13.02], [-2.0, 3.99, 16.12], [-3.99, 5.99, 17.96], [-3.99, 3.99, 19.18], [-2.0, 5.99, 19.18], [-2.0, 3.99, 20.39], [-3.99, 5.98, 22.24], [-2.0, 7.99, 6.88], [-4.0, 9.98, 8.74], [-4.0, 7.99, 9.95], [-2.0, 9.99, 9.95], [-2.0, 7.99, 11.17], [-3.99, 9.99, 13.02], [-2.0, 7.99, 16.12], [-3.99, 9.99, 17.96], [-3.99, 7.99, 19.18], [-2.0, 9.98, 19.17], [-2.0, 7.99, 20.39], [-4.0, 9.99, 22.24], [-5.99, 4.0, 6.88], [-0.0, 1.99, 8.74], [3.99, 7.99, 9.95], [-5.99, 5.99, 9.95], [-5.99, 3.99, 11.17], [0.0, 2.0, 13.02], [-5.99, 3.99, 16.12], [0.0, 2.0, 17.96], [-7.99, 3.99, 19.18], [-5.99, 5.99, 19.18], [-5.99, 3.99, 20.39], [0.0, 2.0, 22.24], [2.0, 4.0, 6.88], [-0.0, 5.99, 8.74], [-0.0, 3.99, 9.95], [2.0, 5.99, 9.95], [-5.99, 7.99, 11.17], [0.0, 5.99, 13.02], [-5.99, 7.99, 16.12], [0.0, 5.99, 17.96], [0.0, 3.99, 19.18], [2.0, 5.99, 19.18], [-5.99, 7.99, 20.4], [-0.0, 5.99, 22.24], [2.0, 7.99, 6.88], [-0.0, 9.98, 8.74], [-0.0, 7.99, 9.95], [-2.0, 2.0, 9.95], [2.0, 7.99, 11.17], [-3.99, 2.0, 13.02], [2.0, 7.99, 16.12], [-3.99, 2.0, 17.96], [0.0, 7.99, 19.17], [-2.0, 2.0, 19.18], [2.0, 7.99, 20.39], [0.0, 9.99, 22.24], [-3.96, 4.42, 36.01], [-2.9, 3.45, 36.01], [-3.89, 4.45, 32.48], [-4.15, 3.03, 32.48], [-3.72, 4.51, 29.17], [-2.66, 3.53, 29.17], [-3.88, 4.47, 25.83], [-4.14, 3.05, 25.83], [-1.57, 3.89, 36.01], [-0.51, 2.91, 36.01], [-1.5, 3.92, 32.48], [-1.76, 2.5, 32.48], [-1.33, 3.98, 29.17], [-0.27, 3.0, 29.17], [-1.48, 3.94, 25.83], [-1.74, 2.52, 25.83], [0.83, 3.36, 36.01], [-6.1, 6.38, 36.01], [0.9, 3.39, 32.48], [0.64, 1.97, 32.48], [1.07, 3.45, 29.17], [-5.86, 6.46, 29.17], [0.91, 3.4, 25.84], [0.66, 1.99, 25.84], [-1.57, 10.55, 36.01], [-0.51, 9.57, 36.01], [-1.5, 10.58, 32.48], [-1.76, 9.16, 32.48], [-1.32, 10.64, 29.17], [-0.27, 9.66, 29.17], [-1.48, 10.6, 25.83], [-1.74, 9.18, 25.83], [-3.16, 2.03, 36.01], [-2.1, 1.05, 36.01], [-3.09, 2.06, 32.48], [0.64, 8.63, 32.48], [-2.92, 2.11, 29.17], [-1.87, 1.13, 29.17], [-3.08, 2.07, 25.83], [0.66, 8.64, 25.83], [-0.77, 1.49, 36.01], [-7.7, 4.51, 36.01], [-0.7, 1.52, 32.48], [3.04, 8.09, 32.48], [-0.53, 1.58, 29.17], [-7.46, 4.6, 29.17], [-0.69, 1.54, 25.84], [3.05, 8.11, 25.83], [-6.36, 4.96, 36.01], [-5.3, 3.98, 36.01], [-6.29, 4.98, 32.48], [-6.55, 3.57, 32.48], [-6.12, 5.05, 29.17], [-5.06, 4.07, 29.17], [-6.28, 5.0, 25.84], [-6.53, 3.59, 25.83], [-3.16, 8.69, 36.01], [-2.1, 7.71, 36.01], [-3.09, 8.71, 32.48], [-3.36, 7.29, 32.48], [-2.93, 8.77, 29.17], [-1.87, 7.79, 29.17], [-3.08, 8.73, 25.83], [-3.34, 7.31, 25.83], [-0.77, 8.15, 36.01], [0.29, 7.17, 36.01], [-0.7, 8.18, 32.48], [-0.96, 6.76, 32.48], [-0.53, 8.24, 29.17], [0.53, 7.26, 29.17], [-0.69, 8.2, 25.83], [-0.94, 6.78, 25.83], [1.63, 7.62, 36.01], [2.69, 6.64, 36.01], [1.7, 7.65, 32.48], [1.44, 6.23, 32.48], [1.87, 7.71, 29.17], [2.93, 6.73, 29.17], [1.71, 7.66, 25.83], [1.46, 6.25, 25.83], [-3.96, 11.08, 36.01], [-2.9, 10.1, 36.01], [-3.89, 11.11, 32.48], [-4.15, 9.69, 32.48], [-3.72, 11.17, 29.17], [-2.66, 10.19, 29.17], [-3.88, 11.13, 25.84], [-4.14, 9.71, 25.84], [-2.36, 6.29, 36.01], [-1.31, 5.31, 36.01], [-2.3, 6.32, 32.48], [-2.56, 4.9, 32.48], [-2.13, 6.38, 29.17], [-1.07, 5.4, 29.17], [-2.28, 6.33, 25.83], [-2.54, 4.91, 25.83], [0.03, 5.76, 36.01], [1.09, 4.78, 36.01], [0.1, 5.78, 32.48], [-0.16, 4.36, 32.48], [0.27, 5.84, 29.17], [1.33, 4.86, 29.17], [0.11, 5.8, 25.84], [-0.14, 4.39, 25.83], [2.43, 5.22, 36.01], [-4.5, 8.24, 36.01], [-5.49, 9.25, 32.48], [-5.75, 7.83, 32.48], [2.67, 5.31, 29.17], [-4.27, 8.32, 29.17], [2.51, 5.27, 25.83], [-5.74, 7.85, 25.83], [-4.76, 6.82, 36.01], [-3.7, 5.84, 36.01], [-4.69, 6.85, 32.48], [-4.95, 5.43, 32.48], [-4.52, 6.91, 29.17], [-3.47, 5.93, 29.17], [-4.68, 6.87, 25.83], [-4.94, 5.45, 25.83]], "largest_force_eV_per_A": 0.191}, "notes_on_the_results": {"warnings": ["The Fermi level has reached r²SCAN's own conduction band, whose carriers hold it back, so the barriers are less sure. The edges are read just behind the relaxed atoms.", "C has few states at its Fermi level, which its faces, strain or doping can therefore move, and it's calculated without spin–orbit coupling. On this k-mesh its slab shows a gap of 0.26 eV, within which that level is unsure, and the standard errors allow half of it.", "The comparison with measurements had no search of the whole zone, and took every spin–orbit shift from r²SCAN, so it doesn't test how the edges of BiOI are found here."], "why_null": "Values of electron_barrier_eV, hole_barrier_eV and interface_dipole_eV that aren't known to be sound are left out."}, "run_times": ["structure search with the learned potential PET-MAD and D3 (180 atoms): 772 s on 16 vCPUs (AMD EPYC).", "r²SCAN+rVV10 potentials and edges of a bulk crystal in our DFT code (6 atoms): 7 s on 16 vCPUs (AMD EPYC).", "HSE06 band edges of a bulk crystal in our DFT code (6 atoms): 9 s on 16 vCPUs (Intel Xeon).", "r²SCAN+rVV10 relaxation of a slab in our DFT code, 3 runs (60 to 180 atoms): 50 to 741 s each on 16 vCPUs (AMD EPYC, Intel Xeon).", "r²SCAN+rVV10 single point of a slab in our DFT code (180 atoms): 258 s on 60 vCPUs (AMD EPYC).", "r²SCAN+rVV10 single point of a slab in our DFT code, 2 runs (60 to 120 atoms): 87 to 164 s each on 16 vCPUs (AMD EPYC, Intel Xeon).", "HSE06 band edges of BiOI, at listed points and over the zone, in our DFT code (6 atoms): 17 s on 16 vCPUs (Intel Xeon).", "HSE06 band edges of BiOI over the zone, without and with spin–orbit coupling, each started from r²SCAN, in our DFT code (6 atoms): 41 s on 16 vCPUs (Intel Xeon)."]}